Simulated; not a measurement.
{"formula": "Ac4FeOS6", "space_group": "Cm", "property": "orbital make-up of the electronic states", "method": {"name": "r²SCAN, with Löwdin's projections of the states", "program": "our DFT code", "known_error": "In our tests on 61 crystals, our DFT code and VASP agreed within 0.05 eV on a centre and 1 point on a share nine times in ten, but another choice of orbitals often changes a share by 10 to 60% of itself, and typically moves a centre by 0.1 eV, or by 0.3 for an early metal's d and 0.7 for a metal's p."}, "notes": ["Our DFT code projects the states on free atoms' orbitals, made orthogonal by Löwdin's method, and our own script averages over energy, so counts and shares are approximate.", "A shell's centre is the mean energy of the middle 80% of its filled states, over all its element's atoms, and its marks are the means around their 10% and 90% points. Its count includes its share of the bonds, so a formally empty shell has one too.", "What a shell has below the lowest energy that is counted, as in the 2s bands of N, O and F, is left out, so its count can be short.", "Energies are from the valence-band top, and states are counted down to −12 eV. A shell may have gaps between its marks, so its centre is a mean and needn't be a level. Weight in a distant band can pull a mark far out, and the centre too.", "The shares of the highest filled and the lowest empty state are means over any states that are degenerate with them. Those within 0.3 eV can differ, since a flatter band nearby can outweigh that state.", "The rest of the states lies in shells that aren't named, such as most elements' outer s, or in no orbital, as between the atoms. Most metals' empty p shells aren't projected on, so their neighbours' counts and shares take in part of that weight.", "The d shell of Ac is wide enough to take in part of the neighbours' states, so its weight in the filled states can be too high.", "The f shell of Ac is empty in the free atom, so its count is mixed in from other states, and its weight in the filled states depends much on the projection.", "r²SCAN puts the empty f levels of Ac too low, so their share of the lowest empty states can be too high.", "The values leave out spin–orbit coupling.", "The remaining notes are on the crystal's structure and ground state.", "r²SCAN can choose the wrong magnetic order, or give one to a crystal that really has none."], "caution": "The crystal's structure or ground state is in some doubt; see the notes after the results.", "values": {"filled_shells": {"Fe 3d": {"electrons_per_atom": 6.3, "centre_eV": -3.53, "lower_mark_eV": -5.1, "upper_mark_eV": -1.1}, "Ac 6d": {"electrons_per_atom": 1.4, "centre_eV": -3.25, "lower_mark_eV": -8.0, "upper_mark_eV": -1.7}, "Ac 5f": {"electrons_per_atom": 0.4, "centre_eV": -2.81, "lower_mark_eV": -7.9, "upper_mark_eV": -1.4}, "O 2p": {"electrons_per_atom": 4.6, "centre_eV": -3.74, "lower_mark_eV": -4.4, "upper_mark_eV": -2.4}, "S 3p": {"electrons_per_atom": 4.6, "centre_eV": -2.57, "lower_mark_eV": -4.3, "upper_mark_eV": -1.4}}, "shares_within_0.3_eV_of_the_valence_band_top_percent": {"Fe 3d": 62, "S 3p": 25, "Ac 6d": 6, "Ac 5f": 3, "the rest": 4}, "shares_within_0.3_eV_of_the_conduction_band_bottom_percent": {"Fe 3d": 67, "S 3p": 18, "Ac 6d": 7, "Ac 5f": 3, "the rest": 4}, "shares_of_the_highest_filled_state_percent": {"Fe 3d": 59, "S 3p": 28, "Ac 6d": 6, "Ac 5f": 3, "the rest": 4}, "shares_of_the_lowest_empty_state_percent": {"Fe 3d": 68, "S 3p": 16, "Ac 6d": 8, "Ac 5f": 3, "the rest": 5}}, "structure": {"cell": {"a": 16.982, "b": 9.734, "c": 7.254, "beta": 90.82}, "sites": [["Fe", "2a", 0, 0, 0], ["Fe", "2a", 0.0051, 0, 0.6559], ["Ac", "2a", 0.1968, 0, 0.4201], ["Ac", "2a", 0.3369, 0, 0.9573], ["Ac", "2a", 0.6632, 0, 0.4603], ["Ac", "2a", 0.8001, 0, 0.9281], ["Ac", "4b", 0.0968, 0.2967, 0.922], ["Ac", "4b", 0.4019, 0.2079, 0.4256], ["O", "2a", 0.3334, 0, 0.3036], ["O", "2a", 0.6654, 0, 0.8031], ["S", "2a", 0.1294, 0, 0.0168], ["S", "2a", 0.4715, 0, 0.7008], ["S", "2a", 0.5273, 0, 0.2019], ["S", "2a", 0.8782, 0, 0.5545], ["S", "4b", 0.0653, 0.1913, 0.5369], ["S", "4b", 0.2337, 0.2959, 0.2066], ["S", "4b", 0.266, 0.205, 0.7023], ["S", "4b", 0.4334, 0.3044, 0.0316]], "relaxed_in": "r²SCAN", "starting_structure": "a guess, made by putting other elements into another crystal's structure, and relaxing or resizing it with learned potentials"}, "ground_state": {"method": "r²SCAN", "program": "our DFT code", "energy_above_hull_meV_per_atom": 8, "magnetic_order": "antiferromagnetic"}, "notes_on_the_results": {"notes": ["The remaining notes are on the crystal's structure and ground state.", "The crystal's relaxation began in space group P3m1 with 24 atoms in the primitive cell, and didn't keep that symmetry.", "Without a U, the gap in r²SCAN of a compound with moments on an open d shell can be several times too narrow."]}, "run_times": {"this_property": ["Our DFT code, r²SCAN single point with density of states (48 atoms, 4×4×4 k-mesh, 7×7×7 k-mesh for the density of states, spin-polarised): 45 min on 16 vCPUs (Intel Xeon)."]}}